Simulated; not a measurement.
{"series": "Adsorption of MgCp2 on wurtzite ZnO(10-10)", "what_changes": "how the surface is ended", "about": "These values are gathered from the members' own records, and the series may have further members that aren't given here. A pair of members is compared in the methods that have both. The methods disagree on it if two put it in opposite orders, each by more than any stated margin, and it's otherwise too close to tell if one is within that margin. Signs are counted likewise. A percentage is null where the mean size is within the margin. Agreement between methods doesn't show that they're right.", "quantities": [{"quantity": "adsorption energy, in eV", "methods_and_checks": ["Plane-wave PAW DFT, with one adsorbate in a periodic slab's cell. A learned potential proposed the poses, r²SCAN+rVV10 relaxed the best, and the other functionals took its lowest structure, which they relaxed again on metals and left as it was elsewhere, so another form may be lower in them. Each value is for the lowest structure found in which the adsorbate stays whole, counted from the clean slab and the free adsorbate, and is negative for binding. A member that reacted in every start, or in effect in its lowest structure, is missing. Reactions weren't searched for and no barrier was calculated, so a member with no remark on a lower product may be only metastable too. Members can also differ in their cell, as each one's coverage shows, and unlike surfaces in their slab's thickness and in how fully they're ended."], "members": [{"member": "bare wurtzite ZnO(10-10)", "note": "0.7 per nm²; Mg bonded to the surface's O at 1.99 Å, with 5 Mg–C bonds much stretched; its class is unchecked against measurements; its own record has a doubt", "r²SCAN+rVV10": -3.25, "rev-vdW-DF2": -2.87, "RPBE-D3": -3.17, "HSE06-D3": -3.28, "ωB97M-V": -3.26}, {"member": "fluorinated wurtzite ZnO(10-10), with 11.9 F per nm²", "note": "0.7 per nm²; Mg bonded to the surface's F at 2.01 Å, with 3 Mg–C bonds much stretched, with 1 Zn–O bond of the slab opened; counted from a metastable form of the clean slab; the search also met a lower product of a reaction, at -2.64 eV in r²SCAN+rVV10; its class is unchecked against measurements; its own record has a doubt", "r²SCAN+rVV10": -1.7, "rev-vdW-DF2": -1.52, "RPBE-D3": -1.55, "HSE06-D3": -1.65}, {"member": "hydroxylated wurtzite ZnO(10-10), with 3.0 terminal OH, 3.0 bridging OH and 3.0 H₂O per nm²", "note": "0.7 per nm²; Mg bonded to the surface's O at 1.95 Å, with 6 Mg–C bonds much stretched, with 1 O–H bond of the slab opened; its class is unchecked against measurements; its own record has a doubt", "r²SCAN+rVV10": -1.33, "rev-vdW-DF2": -1.09, "RPBE-D3": -1.42, "HSE06-D3": -1.4}], "agreement": {"margin": 0.05, "all methods": {"on_each_member's_sign": {"agree": 3, "disagree": 0}, "on_each_pair's_order": {"agree": 3, "disagree": 0}}, "rev-vdW-DF2 against r²SCAN+rVV10": {"on_each_member's_sign": {"agree": 3, "disagree": 0}, "on_each_pair's_order": {"agree": 3, "disagree": 0}, "mean_difference": 0.267, "mean_absolute_difference_as_percent_of_the_mean_size": 12.7, "mean_absolute_difference_in_changes_between_members_as_percent_of_their_mean_size": 10.4}, "RPBE-D3 against r²SCAN+rVV10": {"on_each_member's_sign": {"agree": 3, "disagree": 0}, "on_each_pair's_order": {"agree": 3, "disagree": 0}, "mean_difference": 0.0467, "mean_absolute_difference_as_percent_of_the_mean_size": 5.1, "mean_absolute_difference_in_changes_between_members_as_percent_of_their_mean_size": 12.5}, "HSE06-D3 against r²SCAN+rVV10": {"on_each_member's_sign": {"agree": 3, "disagree": 0}, "on_each_pair's_order": {"agree": 3, "disagree": 0}, "mean_difference": -0.0167, "mean_absolute_difference_as_percent_of_the_mean_size": 2.4, "mean_absolute_difference_in_changes_between_members_as_percent_of_their_mean_size": 6.2}}}]}